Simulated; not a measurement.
{"series": "The 180° wall on (21-30), an IDB* with a kink every 2½ cells, whose step moves those kinks, in AlN, with Sc in place of Al, neutral, at (0.333, 0.667, 0) of the non-polar parent's cell", "what_changes": "the cell's width", "about": "These values are gathered from the members' own records, and the series may have further members that aren't given here. A pair of members is compared in the methods that have both. The methods disagree on it if two put it in opposite orders, each by more than any stated margin, and it's otherwise too close to tell if one is within that margin. Signs are counted likewise. A percentage is null where the mean size is within the margin. Agreement between methods doesn't show that they're right.", "quantities": [{"quantity": "the defect's binding energy to the wall, in eV", "methods_and_checks": ["Plane-wave PAW DFT at 0 K in the DFT code. The structures are r²SCAN+rVV10's, and the other methods are single points on those, scaled to their own lattices. No measured binding energy was found. In cells of 1.5 to 2.25 times the area, those of 54 cases in wurtzites changed on average by 7% of their mean size (one more took another form), three in PbTiO₃ by 27% and nine in HfO₂ by 23%."], "members": [{"member": "one defect to 82 Å²", "r²SCAN+rVV10": 0.075, "r²SCAN": 0.068, "PBEsol": 0.085, "LDA": 0.09, "HSE06": 0.077}, {"member": "one defect to 123 Å²", "r²SCAN+rVV10": 0.08, "r²SCAN": 0.073, "PBEsol": 0.09, "LDA": 0.096, "HSE06": 0.083}], "agreement": {"margin": 0.02, "all methods": {"on_each_member's_sign": {"agree": 2, "disagree": 0}, "on_each_pair's_order": {"agree": 0, "disagree": 0, "too_close_to_tell": 1}}, "r²SCAN against r²SCAN+rVV10": {"on_each_member's_sign": {"agree": 2, "disagree": 0}, "on_each_pair's_order": {"agree": 0, "disagree": 0, "too_close_to_tell": 1}, "mean_difference": -0.007, "mean_absolute_difference_as_percent_of_the_mean_size": 9.0, "mean_absolute_difference_in_changes_between_members_as_percent_of_their_mean_size": null}, "PBEsol against r²SCAN+rVV10": {"on_each_member's_sign": {"agree": 2, "disagree": 0}, "on_each_pair's_order": {"agree": 0, "disagree": 0, "too_close_to_tell": 1}, "mean_difference": 0.01, "mean_absolute_difference_as_percent_of_the_mean_size": 12.9, "mean_absolute_difference_in_changes_between_members_as_percent_of_their_mean_size": null}, "LDA against r²SCAN+rVV10": {"on_each_member's_sign": {"agree": 2, "disagree": 0}, "on_each_pair's_order": {"agree": 0, "disagree": 0, "too_close_to_tell": 1}, "mean_difference": 0.0155, "mean_absolute_difference_as_percent_of_the_mean_size": 20.0, "mean_absolute_difference_in_changes_between_members_as_percent_of_their_mean_size": null}, "HSE06 against r²SCAN+rVV10": {"on_each_member's_sign": {"agree": 2, "disagree": 0}, "on_each_pair's_order": {"agree": 0, "disagree": 0, "too_close_to_tell": 1}, "mean_difference": 0.0025, "mean_absolute_difference_as_percent_of_the_mean_size": 3.2, "mean_absolute_difference_in_changes_between_members_as_percent_of_their_mean_size": null}}}, {"quantity": "the barrier of the step through the defect, as the mean of its two directions, less the clean wall's, in eV", "methods_and_checks": ["Plane-wave PAW DFT at 0 K in the DFT code. The structures are r²SCAN+rVV10's, and the other methods are single points on those, scaled to their own lattices. These barriers are for a periodic cell, and none has been checked against a measurement. In AlN eight defects' effects on one changed by 100% of their mean size, on average, in a cell of twice the area."], "members": [{"member": "one defect to 82 Å²", "r²SCAN+rVV10": -0.176, "r²SCAN": -0.169, "PBEsol": -0.163, "LDA": -0.174, "HSE06": -0.167}, {"member": "one defect to 123 Å²", "r²SCAN+rVV10": -0.226, "r²SCAN": -0.222, "PBEsol": -0.205, "LDA": -0.217, "HSE06": -0.221}], "agreement": {"margin": 0.02, "all methods": {"on_each_member's_sign": {"agree": 2, "disagree": 0}, "on_each_pair's_order": {"agree": 1, "disagree": 0}}, "r²SCAN against r²SCAN+rVV10": {"on_each_member's_sign": {"agree": 2, "disagree": 0}, "on_each_pair's_order": {"agree": 1, "disagree": 0}, "mean_difference": 0.0055, "mean_absolute_difference_as_percent_of_the_mean_size": 2.7, "mean_absolute_difference_in_changes_between_members_as_percent_of_their_mean_size": 6.0}, "PBEsol against r²SCAN+rVV10": {"on_each_member's_sign": {"agree": 2, "disagree": 0}, "on_each_pair's_order": {"agree": 1, "disagree": 0}, "mean_difference": 0.017, "mean_absolute_difference_as_percent_of_the_mean_size": 8.5, "mean_absolute_difference_in_changes_between_members_as_percent_of_their_mean_size": 16.0}, "LDA against r²SCAN+rVV10": {"on_each_member's_sign": {"agree": 2, "disagree": 0}, "on_each_pair's_order": {"agree": 1, "disagree": 0}, "mean_difference": 0.0055, "mean_absolute_difference_as_percent_of_the_mean_size": 2.7, "mean_absolute_difference_in_changes_between_members_as_percent_of_their_mean_size": 14.0}, "HSE06 against r²SCAN+rVV10": {"on_each_member's_sign": {"agree": 2, "disagree": 0}, "on_each_pair's_order": {"agree": 1, "disagree": 0}, "mean_difference": 0.007, "mean_absolute_difference_as_percent_of_the_mean_size": 3.5, "mean_absolute_difference_in_changes_between_members_as_percent_of_their_mean_size": 8.0}}}, {"quantity": "the highest climb to pass the defect, in the harder direction, less the clean wall's barrier, in eV", "methods_and_checks": ["Plane-wave PAW DFT at 0 K in the DFT code. The structures are r²SCAN+rVV10's, and the other methods are single points on those, scaled to their own lattices. These barriers are for a periodic cell, and none has been checked against a measurement. In AlN eight defects' effects on one changed by 100% of their mean size, on average, in a cell of twice the area."], "members": [{"member": "one defect to 82 Å²", "r²SCAN+rVV10": 0.153, "r²SCAN": 0.145, "PBEsol": 0.143, "LDA": 0.153, "HSE06": 0.147}, {"member": "one defect to 123 Å²", "r²SCAN+rVV10": 0.166, "r²SCAN": 0.159, "PBEsol": 0.158, "LDA": 0.169, "HSE06": 0.161}], "agreement": {"margin": 0.02, "all methods": {"on_each_member's_sign": {"agree": 2, "disagree": 0}, "on_each_pair's_order": {"agree": 0, "disagree": 0, "too_close_to_tell": 1}}, "r²SCAN against r²SCAN+rVV10": {"on_each_member's_sign": {"agree": 2, "disagree": 0}, "on_each_pair's_order": {"agree": 0, "disagree": 0, "too_close_to_tell": 1}, "mean_difference": -0.0075, "mean_absolute_difference_as_percent_of_the_mean_size": 4.7, "mean_absolute_difference_in_changes_between_members_as_percent_of_their_mean_size": null}, "PBEsol against r²SCAN+rVV10": {"on_each_member's_sign": {"agree": 2, "disagree": 0}, "on_each_pair's_order": {"agree": 0, "disagree": 0, "too_close_to_tell": 1}, "mean_difference": -0.009, "mean_absolute_difference_as_percent_of_the_mean_size": 5.6, "mean_absolute_difference_in_changes_between_members_as_percent_of_their_mean_size": null}, "LDA against r²SCAN+rVV10": {"on_each_member's_sign": {"agree": 2, "disagree": 0}, "on_each_pair's_order": {"agree": 0, "disagree": 0, "too_close_to_tell": 1}, "mean_difference": 0.0015, "mean_absolute_difference_as_percent_of_the_mean_size": 0.9, "mean_absolute_difference_in_changes_between_members_as_percent_of_their_mean_size": null}, "HSE06 against r²SCAN+rVV10": {"on_each_member's_sign": {"agree": 2, "disagree": 0}, "on_each_pair's_order": {"agree": 0, "disagree": 0, "too_close_to_tell": 1}, "mean_difference": -0.0055, "mean_absolute_difference_as_percent_of_the_mean_size": 3.4, "mean_absolute_difference_in_changes_between_members_as_percent_of_their_mean_size": null}}}]}